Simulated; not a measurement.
{"formula": "Gd6MoO12", "space_group": "R-3", "property": "Bader charges", "method": {"name": "r²SCAN, with Bader's analysis of the density", "program": "our DFT code", "known_error": "In our tests on over 100 crystals, our DFT code's and VASP's mean charges of an element differed by 0.01 e in the median, and by about 0.3 e at most, in perchlorates, where our DFT code's match a calculation with all the electrons."}, "notes": ["Sites are numbered by element in the order of the structure's list, and are given only where an element's atoms differ by 0.05 e or more.", "A Bader charge is not an oxidation state: in a salt it's usually smaller, and in an alloy it also counts how the atoms share the space.", "Our own script averages the atoms' charges, and gives any maximum of the density on a bond between two like atoms of a non-metal or metalloid to those atoms.", "The remaining notes are on the crystal's structure and ground state.", "The gap in r²SCAN is typically 20 to 30% too narrow, by our tests.", "r²SCAN can choose the wrong magnetic order, or give one to a crystal that really has none."], "values": {"mean_charges_e": {"Gd": 2.15, "Mo": 2.89, "O": -1.32}, "charges_of_unlike_sites_e": {"O1": -1.38, "O2": -1.25}, "mean_basin_volumes_Å3": {"Gd": 14.6, "Mo": 8.7, "O": 14.3}}, "structure": {"cell": {"a": 9.885, "c": 9.473}, "sites": [["Gd", "18f", 0.0444, 0.2562, 0.6448], ["Mo", "3a", 0, 0, 0], ["O", "18f", 0.0342, 0.2243, 0.4014], ["O", "18f", 0.0391, 0.1812, 0.8895]], "relaxed_in": "r²SCAN", "starting_structure": "a guess, made by putting other elements into another crystal's structure, and relaxing or resizing it with learned potentials"}, "ground_state": {"method": "r²SCAN", "program": "our DFT code", "energy_above_hull_meV_per_atom": 0, "magnetic_order": "antiferromagnetic"}, "run_times": {"this_property": ["Our DFT code, r²SCAN single point with Bader charges (19 atoms, 160 k-points, spin-polarised): 39 s on 16 vCPUs (AMD EPYC)."]}}